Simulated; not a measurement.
{"reaction": "RhCl3 + SiCl3 → RhCl2 + SiCl4", "what": "Abstraction in the gas: SiCl3 takes Cl from Rh.", "about": "One reaction of two uncharged molecules in the gas. The first is a precursor for atomic layer or chemical vapour deposition, a fragment of one or the product of its earlier exchanges, and the other a co-reactant, etchant, by-product or radical that it may meet. Such reactions run where doses overlap, and are only analogues of those on a surface. The reaction was listed by rule, so the same pair may react faster in another way, and its molecules may never have been made. Each is taken as a monomer, though some, such as BH3 and many of Al's, dimerise. Formulas show which atoms are joined, and no multiple bonds.", "method": {"program": "PySCF 2.15.1, in Gaussian basis sets with density fitting. Elements beyond Kr have scalar-relativistic core potentials, and lighter ones no relativity.", "search": "The learned potential OrbMol-v2 searched each molecule's shapes, conformers and spins. It sought the path from random guesses with the bonds half made, and by drawing the free molecules together, and followed each saddle down on both sides. Isomers of one complex are taken to interconvert freely.", "structures": "The lowest few forms of each molecule and the lowest path's saddles were relaxed in ωB97X-D3(BJ), in def2-TZVP with def2-SVP on C and H. So were that path's intermediates, and the reactants' complex and the deepest one where the potential binds them by over 34 kJ/mol, in one whole spin. That functional also gave the harmonic vibrations (by finite differences), the dipoles, the Mayer bond orders and the Hirshfeld charges, whose free atoms are spherical, spin-restricted Hartree–Fock ones.", "energies": "Single points on those structures in def2-TZVPD, with no counterpoise correction. ωB97M-V is the main method, and each molecule has the spin that is lowest in it. Open shells are unrestricted, and so is a singlet saddle, pair's complex or molecule with a partly filled d shell, where ωB97X-D3(BJ) finds that lower. Those states were tested for stability only in that functional, from which the others start. The d⁰ molecules of Cr, Ru and Os were tested too, unless a doubt says otherwise, but are taken as open shells only where all four functionals prefer that by 8 kJ/mol or more, since exact exchange favours it. Other singlet molecules are restricted and untested. r²SCAN has no exact exchange, and usually puts barriers too low. Spin–orbit coupling is left out, but for the levels of free O, OH and halogen atoms, which are from separate first-order PBE0 runs in our DFT code.", "CCSD(T)": "On restricted Hartree–Fock orbitals with a frozen core, in def2-TZVPP, plus MP2's change on going to def2-QZVPP. It isn't extrapolated to a complete basis. Transition metals' outer s and p shells, and the d shells of Ga to Br and In to I, are correlated in these valence bases with no counterpoise correction, which overbinds their saddles and complexes (by up to 26 kJ/mol, or 39%, in a few tests in MP2).", "thermal_terms": "Ideal gases at 1 bar, of rigid rotors with unscaled harmonic vibrations, each in one conformer. The entropy of modes under about 100 cm⁻¹ is damped by Grimme's formula. All the methods share these terms.", "rates": "Transition-state theory from the free reactants over each saddle, with Eckart's tunnelling. That is in series with their meeting, as hard spheres 5 Å across, and with the products' parting, by detailed balance with such a meeting (or for a single product, with its falling apart at kT/h). They're forward rates, in the limit of high pressure, with any complex in a steady state. An error of 10 kJ/mol changes one eightfold at 300 °C. The shared entropies' error can be tenfold too, and isn't in the spread."}, "known_errors": ["Against measurements on small molecules, ωB97M-V missed three of our five marks. Its reaction enthalpies are off by 7 kJ/mol on average (8%) in 27 cases with no transition metal, which passed, and by 20 (24%) in 14 with one, which missed. Its 16 rates of abstraction are off threefold on average, which passed. Its 12 other rates are off twentyfold, and their changes between like cases by 106%, which missed. The worst are its only two of transition metals: Ti(NMe2)4 with NH3 is ten million times too slow, for no known reason, and Fe(CO)4 with H2, which changes spin, 20,000 times too fast. Its 20 activation energies are off by 7 kJ/mol (42%), which missed. In that order CCSD(T), which lacks that Ti case, is off by 6%, 16%, elevenfold, eightfold and 21%. Four more cases have no calculated rate. Nearly all the rates are of silanes and germanes, and none is of Mo, W, Ru, Rh or Ir, nor of an exchange between centres, a silylation, an addition to an oxo or a transfer of O.", "In 47 random cases with a rate, most of them small, a separate search from other random starts gave one over ten times higher in 1 (2%), by 300,000 times, and over ten times lower in 2.", "DFT refines only the potential's lowest saddle for a stage, unless that fails. "], "molecules": {"RhCl3": {"spin": "singlet", "other_spins_over_it_kJ_mol": {"triplet": {"ωB97M-V": 8.6, "PW6B95-D3(BJ)": -3.1, "PBE0-D3(BJ)": -10.5, "r²SCAN-D4": -22.6}, "quintet": {"ωB97M-V": 30.4, "PW6B95-D3(BJ)": 22.2, "PBE0-D3(BJ)": 11.1, "r²SCAN-D4": -10.9}}, "reacting_bonds": ["Rh–Cl 2.16 Å, order 1.09"], "charges_e": ["Rh +0.47"], "dipole_D": 2.44, "symmetry_number": 3}, "SiCl3": {"spin": "doublet", "dipole_D": 0.59, "symmetry_number": 3}, "RhCl2": {"spin": "quartet", "other_spins_over_it_kJ_mol": {"doublet, as one determinant that mixes spins (⟨S²⟩ is 1.76 in ωB97M-V), so the pure spin's gap can be far from this": {"ωB97M-V": 49.8, "PW6B95-D3(BJ)": 37.3, "PBE0-D3(BJ)": 37.6, "r²SCAN-D4": 32.6}}, "charges_e": ["Rh +0.49"], "dipole_D": 0.04, "symmetry_number": 2}, "SiCl4": {"spin": "singlet", "reacting_bonds": ["Si–Cl 2.02 Å, order 1.25"], "charges_e": ["Si +0.34"], "dipole_D": 0.01, "symmetry_number": 12}}, "reaction_enthalpy_at_298_K_kJ_mol": {"ωB97M-V": -277.6, "PW6B95-D3(BJ)": -252.5, "PBE0-D3(BJ)": -252.8, "r²SCAN-D4": -220.8, "CCSD(T)": -256.7, "range": "56.8 kJ/mol, 23% of their mean size", "signs": "agree"}, "of_which_zero_point_kJ_mol": 2.1, "reaction_entropy_at_298_K_J_mol_K": -31.1, "ωB97M-V_reaction_free_energy_at_1_bar_kJ_mol": {"100 °C": -265.9, "200 °C": -262.7, "300 °C": -259.6, "400 °C": -256.5}, "paths": [{"whole_spin": "doublet", "tries": 80, "path": "The lowest found. A lower one may exist.", "stages": [{"saddle_between": "the reactants' complex and the products' complex, by descents in DFT", "imaginary_mode_cm-1": "176i", "enthalpy_over_the_free_reactants_at_298_K_kJ_mol": {"ωB97M-V": -36.0, "PW6B95-D3(BJ)": -39.1, "PBE0-D3(BJ)": -36.9, "r²SCAN-D4": -38.4, "range": "3.1 kJ/mol, 8% of their mean size", "signs": "agree"}, "of_which_zero_point_kJ_mol": 1.2, "entropy_at_298_K_J_mol_K": -169.4, "parting": ["Rh–Cl 2.19 Å, order 1.03"], "forming": ["Si–Cl 3.20 Å, order 0.06"], "other_bonds_between_the_two": ["Rh–Si 2.97 Å, order 0.17", "Rh–Cl 2.74 Å, order 0.27"], "charge_on_the_first_reactants_atoms_e": -0.08, "spin_on_them": 0.2, "structure_Å": "Rh 0.00 0.00 0.00; Cl 0.53 -0.76 -1.99; Cl -0.22 -1.98 0.91; Cl -2.15 0.43 -0.07; Cl -1.68 3.76 -1.68; Si -0.23 2.35 -1.80; Cl 0.91 2.67 -3.44; Cl 0.99 2.55 -0.11"}], "lowest_complexes_found": [{"what": "the products' complex", "enthalpy_over_the_free_reactants_at_298_K_kJ_mol": {"ωB97M-V": -295.0, "PW6B95-D3(BJ)": -277.7, "PBE0-D3(BJ)": -271.3, "r²SCAN-D4": -250.2, "range": "44.8 kJ/mol, 16% of their mean size", "signs": "agree"}, "entropy_at_298_K_J_mol_K": -176.9, "parting": ["Rh–Cl 2.52 Å, order 0.33"], "forming": ["Si–Cl 2.05 Å, order 1.09"], "other_bonds_between_the_two": ["Rh–Cl 2.52 Å, order 0.33", "Rh–Si 2.61 Å, order 0.30"], "charge_on_the_first_reactants_atoms_e": -0.26, "spin_on_them": 0.97}, {"what": "the reactants' complex", "enthalpy_over_the_free_reactants_at_298_K_kJ_mol": {"ωB97M-V": -259.8, "PW6B95-D3(BJ)": -261.6, "PBE0-D3(BJ)": -267.4, "r²SCAN-D4": -278.4, "range": "18.6 kJ/mol, 7% of their mean size", "signs": "agree"}, "entropy_at_298_K_J_mol_K": -174.9, "parting": ["Rh–Cl 2.16 Å, order 1.14"], "forming": ["Si–Cl 3.11 Å, order 0.00"], "other_bonds_between_the_two": ["Rh–Si 2.27 Å, order 0.96"], "charge_on_the_first_reactants_atoms_e": -0.06, "spin_on_them": 1.03}]}, {"whole_spin": "quartet", "tries": 80, "path": "The lowest found. A lower one may exist.", "stages": [{"no_barrier": "On the potential the free reactants can fall together into the products' complex with no barrier. ωB97X-D3(BJ) single points at 18 places on that approach, from -8 to -307 kJ/mol over those molecules in their lowest spins, show none over 4 kJ/mol, though one between two of them wouldn't show, and that functional and basis tend to bind more than ωB97M-V does."}]}], "rates": {"whole_spin": "quartet", "no_saddle": "The methods enter only by the reaction's free energy, so their agreement says nothing of the rate's error.", "°C": [100, 200, 300, 400], "log10_rate_constant_cm3_per_molecule_and_s": {"hard spheres": [-9.6, -9.6, -9.5, -9.5]}, "ωB97M-V_log10_chance_per_collision": [0.0, 0.0, 0.0, 0.0], "ωB97M-V_limited_at_300_°C_by": "the reactants' meeting, so this is only a ceiling, and the need to line up can make the real rate far lower"}, "doubts": ["Some of these results are doubtful; see the notes after them."], "notes_on_the_results": {"doubts": ["RhCl3 is lower as a triplet in PW6B95-D3(BJ) (3 kJ/mol) and PBE0-D3(BJ) (10 kJ/mol) and r²SCAN-D4 (23 kJ/mol), but every method's values are for the singlet.", "RhCl3 is lower as a quintet in r²SCAN-D4 (11 kJ/mol), but every method's values are for the singlet.", "CCSD(T) is unsure for RhCl2, whose T1 diagnostic is 0.056.", "The rate is the quartet path's, which the reactants in their lowest spins can reach only by a change of spin. That crossing wasn't calculated, and can make it far slower.", "The doublet path, which the reactants enter with no crossing, gives a log10 rate constant of -12.1 at 300 °C in ωB97M-V, which is what would remain if they never crossed on the way in."]}, "run_times": ["search over shapes, conformers and spins, with the learned potential OrbMol-v2, 4 runs (3 to 5 atoms): 10 to 26 s each on 4 vCPUs (AMD EPYC, Intel Xeon).", "ωB97X-D3(BJ) relaxations and vibrations, and single points in four functionals, in PySCF, 2 runs (3 to 4 atoms): 610 to 2,170 s each on 16 vCPUs (AMD EPYC).", "ωB97X-D3(BJ) relaxations and vibrations, and single points in four functionals, in PySCF (4 atoms): 217 s on 4 vCPUs (AMD EPYC).", "ωB97X-D3(BJ) relaxations and vibrations, and single points in four functionals, in PySCF (5 atoms): 105 s on 8 vCPUs (AMD EPYC).", "search for a reaction's path, with the learned potential OrbMol-v2, 2 runs (8 atoms): 131 to 183 s each on 16 vCPUs (AMD EPYC).", "ωB97X-D3(BJ) single points along a path, and a saddle search from its top, in PySCF (8 atoms): 7,228 s on 16 vCPUs (AMD EPYC).", "ωB97X-D3(BJ) relaxation of a complex, its vibrations, and single points in four functionals, in PySCF, 2 runs (8 atoms): 1,621 to 1,860 s each on 16 vCPUs (AMD EPYC).", "CCSD(T) in a triple-zeta basis, and MP2 in that and a quadruple-zeta one, in PySCF (8 atoms): 464 s on 32 vCPUs (AMD EPYC).", "ωB97X-D3(BJ) single points along a path, in PySCF (8 atoms): 3,529 s on 16 vCPUs (AMD EPYC).", "CCSD(T) in a triple-zeta basis, and MP2 in that and a quadruple-zeta one, in PySCF, 4 runs (3 to 5 atoms): 164 to 467 s each on 8 vCPUs (AMD EPYC)."]}